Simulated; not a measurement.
{"title": "Electromigration barriers: the Zr antisite with a vacancy in ZrSi2", "crystal": {"formula": "ZrSi2", "structure": "C49", "space group": "Cmcm (63)", "r²SCAN conventional cell's edges in Å, and its angles": [3.688, 14.866, 3.666, 90.0, 90.0, 90.0]}, "method": "Plane-wave PAW DFT in our DFT code, in a periodic cell of 96 sites, at the perfect crystal's lattice at 0 K, with no spin–orbit coupling or zero-point energy. The learned potential PET-MAD proposed the starting structures, and gives none of the values. Structures and vibrations are r²SCAN's, without spin, with 0.25 eV of Gaussian smearing and k-points about 0.24 Å⁻¹ apart. Energies are single points on an interpolated mesh that is three times as fine, extrapolated from 0.15 eV of smearing to none, each with a search for lower electronic and magnetic states at 0.30 Å⁻¹. PBEsol and RPBE take those structures, scaled to their own volumes of the crystal. The smooth cutoff's middle is 360 eV in r²SCAN and 360 eV in the others. Each energy is corrected to zero pressure, by r²SCAN's stress and bulk modulus. The vibrations of the saddle of hop 10, the saddle of hop 11, the saddle of hop 12 and the saddle of hop 14 were run separately, in 20 minutes on an H100, and aren't among its listed runs.", "lab_check": "This method missed its lab check. The main method differed from the measured values of 12 energies of vacancies' formation and migration by 12% on average; 5 elements' activation energies of self-diffusion by 3% on average; 5 elements' diffusion coefficients at high temperatures by a factor of 6.9 on average (all too low); 7 tracers' activation energies in compounds by 27% on average (5 too high); and 4 tracers' diffusion coefficients in compounds by a factor of 110 on average (all too low). Those are in Al, Co, Cu, Mo, MoSi2, Ni2Si, Ni3Al, NiAl, TiAl and W, and we found no firm value for Ru, Rh or Ir. Only the compounds' tracers were outside our limits. Compounds were taken as exactly stoichiometric, though a slight excess of one element can move their energies by more than these misses.", "our_tests": "In r²SCAN, in five or six crystals of high symmetry, cells of over twice the size moved 24 single defects' formation energies by 2% on average (0.13 eV at most), and 10 vacancies' barriers by 2% (0.08 eV). One of those cells' 9 searches for an interstitial missed its lowest form, by 0.2 eV. Denser k-points moved such energies by under 1% on average, and prefactors by up to threefold. A second search, on another potential, repeated 20 of 20 defects' barriers, and VASP's single points differed on 13 by under 1% on average (0.04 eV at most). A search can still miss a lower form or route. ", "about": "As this defect travels it carries 2 Si atoms the other way and 1 Zr atom with it. A migration barrier is the highest saddle of the lowest route found on which the defect advances without end, over the lowest form that has the same atoms, which needn't lie on that route. How much it carries depends on its number too, so the activation energy adds its formation energy, with atoms taken from or given to the bulk. That is an effective energy at 300 °C, with the chemical potentials that the bulk's single defects set at the exact composition. Rates are from classical harmonic transition-state theory, with the forms in equilibrium with each other, and are poor for barriers under about 0.15 eV. All methods use r²SCAN's vibrations of all the free atoms, in which any mode under 1.0 THz counts as that, but for a saddle's unstable one. Diffusion is that of a walk on the listed hops. A hop with no prefactor of its own takes that of r²SCAN's limiting one, and a form with no vibrations of its own takes the entropy of r²SCAN's lowest. The walk's count of parallel paths can be threefold off. The temperatures stand for a working chip, an accelerated test and the hottest step in making its wiring, at zero pressure. The current's force isn't calculated here. Lengths are in Å, volumes in Å³, charges in e and moments in μB. Bader charges are rough, and are left out where the program found their basins unstable.", "search": {"about": "The potential tried hops of near atoms of either element into an empty site, and of two in a chain where one alone fell back. The defect had to stay within about 5 Å across, with at most three further misplaced atoms or empty sites. It sought no saddle over 7 eV. r²SCAN screened the likely hops by single points, and refined the lowest routes by climbing-image elastic bands.", "on the potential": {"forms": 128, "elastic bands": 747}, "in r²SCAN": {"single points": 56, "relaxations": 21, "elastic bands": 19}}, "effective formation energy of its lowest form, eV": {"r²SCAN": 4.39, "PBEsol": 4.23, "RPBE": 3.94, "spread": "0.45 eV, or 11% of their mean size"}, "binding energy of form 1 against its parts far apart (Si vacancy and Zr on Si's site), in eV, positive if bound": {"r²SCAN": 0.8, "PBEsol": 1.02, "RPBE": 0.85}, "supercell": [[-7.3756, 0.0, 7.3328], [-7.3756, 0.0, -7.3328], [0.0, -14.8658, -7.3328]], "perfect crystal, in r²SCAN": {"Si": {"mean Bader charge": -0.72, "mean Bader volume": 18.3}, "Zr": {"mean Bader charge": 1.43, "mean Bader volume": 13.7}}, "forms, with energies over each method's lowest": [{"form": 1, "energy, eV": {"r²SCAN": 0.0, "PBEsol": 0.0, "RPBE": 0.0}, "in r²SCAN": {"parts": [{"part": "Si vacancy", "site's multiplicity and symmetry": "4, m2m", "neighbours": {"Zr": "1 at 1.30, 2 at 2.81, 2 at 3.07", "Si": "2 at 2.56, 1 at 2.64"}, "neighbours in the perfect cell": {"Si": "4 at 2.60", "Zr": "4 at 2.82"}, "neighbours' mean Bader charges": {"Zr": 1.26, "Si": -0.74}}, {"part": "Zr on Si's site", "site's multiplicity and symmetry": "4, m2m", "neighbours": {"Zr": "2 at 2.78", "Si": "2 at 2.88, 2 at 2.90, 2 at 3.07"}, "Bader charge": 1.04, "Bader volume": 18.0}], "the parts' distances from each other, from an antisite's lattice site": [2.6], "other atoms far off any site, with that distance": [["Zr", 1.3]], "structure": {"elements, in order": "Si62Zr33", "positions": [[-11.0656, -6.6442, -0.896], [-11.075, -8.1896, -2.736], [-3.6839, -11.1442, -8.2524], [-9.2037, -14.1243, -4.5963], [-9.209, -0.7847, 0.9018], [-9.2299, -11.1556, -6.408], [-9.1942, -3.7241, 2.7647], [-7.4061, -6.6545, -4.5647], [-7.4057, -8.2275, -6.3808], [-7.3924, -3.7224, -6.4338], [-7.3792, -11.1442, -4.5834], [-7.386, -6.6482, -0.9019], [-7.3914, -8.1743, -2.7365], [-7.4008, -3.7089, -2.7647], [-7.3652, -11.1432, -0.9248], [-7.3856, -6.6529, 2.7689], [-7.3803, -8.1831, 0.9316], [-7.4037, -3.7197, 0.8953], [-7.3759, -11.1461, -11.919], [-5.5226, -14.0976, -8.2567], [-5.516, -0.7584, -2.7631], [-5.5325, -11.1521, -10.0782], [-5.5143, -3.6945, -0.8946], [-5.5202, -14.11, -4.5964], [-5.5296, -0.7888, 0.896], [-5.5357, -11.1546, -6.4131], [-12.8816, -14.1701, -8.3024], [-5.444, -0.8853, 4.499], [-5.5316, -11.1474, -2.7479], [-12.8593, -3.7843, -0.9219], [-3.7035, -6.6744, -4.5698], [-3.697, -8.2011, -6.4089], [-11.0809, -3.7385, 0.8943], [-3.687, -11.1467, -4.5874], [-3.7143, -6.6504, -0.894], [-3.7046, -8.1963, -2.7328], [-3.6928, -3.7203, -2.7491], [-11.0717, -11.1532, -8.2493], [-11.1514, -6.5495, -4.4988], [-11.0892, -8.129, -6.3635], [-3.7364, -3.648, 0.9205], [-11.0635, -11.1514, -4.5849], [-1.8139, -14.0709, -8.2848], [-9.1889, -0.7783, 4.5646], [-9.2159, -11.1545, -2.7493], [-1.8276, -3.7104, -0.8986], [-9.1743, -14.0668, -11.935], [-1.7556, -0.7265, 0.8484], [-1.835, -11.1515, -6.4195], [-9.2219, -3.6413, -4.5342], [-9.2149, -14.1155, -8.2644], [-9.2096, -0.7798, -2.7689], [-9.2194, -11.1526, -10.0793], [-9.1912, -3.7132, -0.8952], [-7.464, -6.706, -8.1812], [-7.421, -8.2317, -10.0633], [-7.372, -3.7911, 4.5347], [-7.3846, -11.1472, -8.246], [-5.5149, -14.1024, -11.9329], [-12.8808, -0.7824, 0.8939], [-12.8991, -11.1455, -6.4162], [-5.5265, -3.7126, -4.5838], [-3.6779, -13.2903, -10.0919], [-11.0466, -1.5888, -0.9176], [-9.2327, -5.8732, 0.9363], [-9.2377, -9.0056, -4.5629], [-7.3749, -13.2937, -6.4241], [-7.3448, -1.5513, -4.61], [-7.3576, -13.293, -2.7699], [-7.3624, -1.5598, -0.9364], [-7.3433, -13.2838, -13.7728], [-7.3739, -1.5885, 2.7385], [-5.5429, -5.8522, -2.7391], [-5.5519, -9.0145, -8.2285], [-5.5485, -5.8442, 0.9175], [-5.5416, -9.0084, -4.5737], [-13.0262, -6.0727, -2.6196], [-5.5367, -8.9935, -0.9029], [-3.6678, -13.2843, -6.437], [-11.0521, -1.5807, 2.7389], [-11.0525, -13.2883, -10.0942], [-3.66, -1.5462, -0.9441], [-11.0585, -13.3052, -6.4299], [-3.5687, -1.3607, 2.6194], [-1.8746, -5.8814, -2.7229], [-9.2202, -9.0051, -0.9086], [-9.2499, -5.8456, -6.3813], [-1.8612, -9.0153, -4.5799], [-9.2211, -5.8446, -2.7385], [-9.2519, -9.0149, -8.2255], [-7.3583, -13.2834, -10.0856], [-7.3456, -1.5874, 6.3816], [-5.5596, -5.8865, -6.389], [-12.9184, -9.0107, -4.5713], [-11.9838, -3.7177, -3.6679]]}}}, {"form": 2, "energy, eV": {"r²SCAN": 1.04, "PBEsol": 1.17, "RPBE": 1.04}, "in r²SCAN": {"parts": [{"part": "Si vacancy", "site's multiplicity and symmetry": "4, m2m"}, {"part": "Zr on Si's site", "site's multiplicity and symmetry": "4, m2m"}], "the parts' distances from each other, from an antisite's lattice site": [3.67], "other atoms far off any site, with that distance": [["Zr", 0.82]]}}, {"form": 3, "energy, eV": {"r²SCAN": 1.13, "PBEsol": 1.32, "RPBE": 1.13}, "in r²SCAN": {"parts": [{"part": "Si vacancy", "site's multiplicity and symmetry": "4, m2m"}, {"part": "Zr on Si's site", "site's multiplicity and symmetry": "4, m2m"}], "the parts' distances from each other, from an antisite's lattice site": [3.48], "other atoms far off any site, with that distance": [["Zr", 1.02]]}}, {"form": 4, "energy, eV": {"r²SCAN": 1.18, "PBEsol": 1.37, "RPBE": 1.18}, "in r²SCAN": {"parts": [{"part": "Si vacancy", "site's multiplicity and symmetry": "4, m2m"}, {"part": "Zr on Si's site", "site's multiplicity and symmetry": "4, m2m"}], "the parts' distances from each other, from an antisite's lattice site": [3.47], "other atoms far off any site, with that distance": [["Zr", 1.04]]}}, {"form": 5, "energy, eV": {"r²SCAN": 1.52, "PBEsol": 1.59, "RPBE": 1.43}, "in r²SCAN": {"parts": [{"part": "Si vacancy", "site's multiplicity and symmetry": "4, m2m"}, {"part": "Zr on Si's site", "site's multiplicity and symmetry": "4, m2m"}], "the parts' distances from each other, from an antisite's lattice site": [5.06], "other atoms far off any site, with that distance": [["Zr", 0.72]]}}, {"form": 6, "energy, eV": {"r²SCAN": 1.53, "PBEsol": 1.6, "RPBE": 1.44}, "in r²SCAN": {"parts": [{"part": "Si vacancy", "site's multiplicity and symmetry": "4, m2m"}, {"part": "Zr on Si's site", "site's multiplicity and symmetry": "4, m2m"}], "the parts' distances from each other, from an antisite's lattice site": [5.06], "other atoms far off any site, with that distance": [["Zr", 0.79]]}}, {"form": 7, "energy, eV": {"r²SCAN": 1.6, "PBEsol": 1.65, "RPBE": 1.49}, "in r²SCAN": {"parts": [{"part": "Si vacancy", "site's multiplicity and symmetry": "4, m2m"}, {"part": "Zr on Si's site", "site's multiplicity and symmetry": "4, m2m"}], "the parts' distances from each other, from an antisite's lattice site": [5.06], "other atoms far off any site, with that distance": [["Zr", 0.74]]}}, {"form": 8, "energy, eV": {"r²SCAN": 1.69, "PBEsol": 1.73, "RPBE": 1.57}, "in r²SCAN": {"parts": [{"part": "Si vacancy", "site's multiplicity and symmetry": "4, m2m"}, {"part": "Zr on Si's site", "site's multiplicity and symmetry": "4, m2m"}], "the parts' distances from each other, from an antisite's lattice site": [5.06], "other atoms far off any site, with that distance": [["Zr", 0.78]]}}, {"form": 9, "energy, eV": {"r²SCAN": 1.74, "PBEsol": 1.78, "RPBE": 1.62}, "in r²SCAN": {"parts": [{"part": "Si vacancy", "site's multiplicity and symmetry": "4, m2m"}, {"part": "Zr on Si's site", "site's multiplicity and symmetry": "4, m2m"}], "the parts' distances from each other, from an antisite's lattice site": [5.06], "other atoms far off any site, with that distance": [["Zr", 0.72]]}}, {"form": 10, "energy, eV": {"r²SCAN": 1.75, "PBEsol": 1.81, "RPBE": 1.65}, "in r²SCAN": {"parts": [{"part": "Si vacancy", "site's multiplicity and symmetry": "4, m2m"}, {"part": "Zr on Si's site", "site's multiplicity and symmetry": "4, m2m"}], "the parts' distances from each other, from an antisite's lattice site": [5.8], "other atoms far off any site, with that distance": [["Zr", 0.71]]}}, {"form": 11, "energy, eV": {"r²SCAN": 1.81, "PBEsol": 1.88, "RPBE": 1.7}, "in r²SCAN": {"parts": [{"part": "Si vacancy", "site's multiplicity and symmetry": "4, m2m"}, {"part": "Zr on Si's site", "site's multiplicity and symmetry": "4, m2m"}], "the parts' distances from each other, from an antisite's lattice site": [5.19], "other atoms far off any site, with that distance": [["Zr", 0.74]]}}, {"form": 12, "energy, eV": {"r²SCAN": 1.82, "PBEsol": 1.91, "RPBE": 1.7}, "in r²SCAN": {"parts": [{"part": "Si vacancy", "site's multiplicity and symmetry": "4, m2m"}, {"part": "Zr on Si's site", "site's multiplicity and symmetry": "4, m2m"}], "the parts' distances from each other, from an antisite's lattice site": [3.48]}}, {"form": 13, "energy, eV": {"r²SCAN": 1.88, "PBEsol": 1.96, "RPBE": 1.76}, "in r²SCAN": {"parts": [{"part": "Si vacancy", "site's multiplicity and symmetry": "4, m2m"}, {"part": "Zr on Si's site", "site's multiplicity and symmetry": "4, m2m"}], "the parts' distances from each other, from an antisite's lattice site": [3.48], "other atoms far off any site, with that distance": [["Zr", 0.69]]}}, {"form": 14, "energy, eV": {"r²SCAN": 2.05, "PBEsol": 2.17, "RPBE": 1.99}, "in r²SCAN": {"parts": [{"part": "Si vacancy", "site's multiplicity and symmetry": "4, m2m"}, {"part": "Zr on Si's site", "site's multiplicity and symmetry": "4, m2m"}], "the parts' distances from each other, from an antisite's lattice site": [5.06], "other atoms far off any site, with that distance": [["Si", 1.68], ["Zr", 1.22]]}}, {"form": 15, "energy, eV": {"r²SCAN": 2.25, "PBEsol": 2.12, "RPBE": 2.08}, "in r²SCAN": {"parts": [{"part": "Si vacancy", "site's multiplicity and symmetry": "4, m2m"}, {"part": "Zr on Si's site", "site's multiplicity and symmetry": "4, m2m"}], "the parts' distances from each other, from an antisite's lattice site": [2.39], "other atoms far off any site, with that distance": [["Zr", 1.19]]}}, {"form": 16, "energy, eV": {"r²SCAN": 2.28, "PBEsol": 2.29, "RPBE": 2.17}, "in r²SCAN": {"parts": [{"part": "Si vacancy", "site's multiplicity and symmetry": "4, m2m"}, {"part": "Zr on Si's site", "site's multiplicity and symmetry": "4, m2m", "moment": 0.22}], "the parts' distances from each other, from an antisite's lattice site": [2.39], "other atoms far off any site, with that distance": [["Zr", 0.77]]}}], "hops, with energies likewise": [{"hop": 1, "from form": 5, "to form": 7, "moves": ["Zr goes 1.13 Å along about ⟨100⟩"], "saddle, eV": {"r²SCAN": 1.71, "PBEsol": 1.76, "RPBE": 1.58}}, {"hop": 2, "from form": 8, "to form": 1, "moves": ["Si goes 3.3 Å along about ⟨2-10⟩, from Si's site to Si's site"], "saddle, eV": {"r²SCAN": 1.71, "PBEsol": 1.77, "RPBE": 1.6}}, {"hop": 3, "from form": 9, "to form": 7, "moves": ["Zr goes 1.15 Å"], "saddle, eV": {"r²SCAN": 1.77, "PBEsol": 1.81, "RPBE": 1.65}}, {"hop": 4, "from form": 6, "to form": 8, "moves": ["Zr goes 1.31 Å along about ⟨001⟩"], "saddle, eV": {"r²SCAN": 1.77, "PBEsol": 1.82, "RPBE": 1.65}}, {"hop": 5, "from form": 1, "to form": 7, "moves": ["Si goes 3.36 Å along about ⟨01-2⟩, from Si's site to Si's site", "Zr goes 1.05 Å, from off the sites to Si's site"], "saddle, eV": {"r²SCAN": 1.81, "PBEsol": 1.86, "RPBE": 1.68}}, {"hop": 6, "from form": 13, "to form": 12, "moves": ["Zr goes 0.77 Å"], "saddle, eV": {"r²SCAN": 1.9, "PBEsol": 1.98, "RPBE": 1.78}}, {"hop": 7, "from form": 3, "to form": 4, "moves": ["Si goes 2.69 Å along about ⟨10-1⟩, from Si's site to Si's site"], "saddle, eV": {"r²SCAN": 1.93, "PBEsol": 2.11, "RPBE": 1.87}}, {"hop": 8, "from form": 6, "to form": 10, "moves": ["Si goes 1.85 Å, from Si's site to Si's site", "Zr goes 1.24 Å"], "saddle, eV": {"r²SCAN": 2.04, "PBEsol": 2.08, "RPBE": 1.9}, "r²SCAN Vineyard prefactor from form 1, THz": 35.0}, {"hop": 9, "from form": 14, "to form": 5, "moves": ["Si goes 1.51 Å, from off the sites to Si's site"], "saddle, eV": {"r²SCAN": 2.09, "PBEsol": 2.15, "RPBE": 1.97}}, {"hop": 10, "from form": 16, "to form": 2, "moves": ["Si goes 1.72 Å, from Si's site to Si's site"], "saddle, eV": {"r²SCAN": 2.28, "PBEsol": 2.29, "RPBE": 2.17}, "r²SCAN Vineyard prefactor from form 1, THz": 9.9}, {"hop": 11, "from form": 3, "to form": 12, "moves": ["Zr goes 2.63 Å, from off the sites to Si's site"], "saddle, eV": {"r²SCAN": 2.19, "PBEsol": 2.2, "RPBE": 2.04}, "r²SCAN Vineyard prefactor from form 1, THz": 13.0}, {"hop": 12, "from form": 11, "to form": 9, "moves": ["Si goes 1.97 Å, from Si's site to Si's site"], "saddle, eV": {"r²SCAN": 2.24, "PBEsol": 2.29, "RPBE": 2.09}, "r²SCAN Vineyard prefactor from form 1, THz": 61.0}, {"hop": 13, "from form": 11, "to form": 13, "moves": ["Si goes 1.9 Å, from Si's site to Si's site"], "saddle, eV": {"r²SCAN": 2.25, "PBEsol": 2.3, "RPBE": 2.1}, "r²SCAN Vineyard prefactor from form 1, THz": 51.0}, {"hop": 14, "from form": 2, "to form": 4, "moves": ["Si goes 3.33 Å along about ⟨01-2⟩, from Si's site to Si's site"], "saddle, eV": {"r²SCAN": 2.36, "PBEsol": 2.49, "RPBE": 2.28}, "r²SCAN Vineyard prefactor from form 1, THz": 6.4}, {"hop": 15, "from form": 14, "to form": 1, "moves": ["Si goes 3.33 Å along about ⟨210⟩, from Si's site to Si's site", "Si goes 1.96 Å, from off the sites to Si's site"], "saddle, eV": {"r²SCAN": 2.38, "PBEsol": 2.5, "RPBE": 2.28}, "r²SCAN Vineyard prefactor from form 1, THz": 31.0}, {"hop": 16, "from form": 16, "to form": 15, "moves": ["Zr goes 1.73 Å along about ⟨012⟩, from Si's site to off the sites"], "saddle, eV": {"r²SCAN": 2.51, "PBEsol": 2.37, "RPBE": 2.36}, "r²SCAN Vineyard prefactor from form 1, THz": 9.9}], "directions": {"along a": {"the hops in one period of r²SCAN's route, each in some orientation and sense": [13, 6, 11, 7, 7, 11, 6, 13, 12, 3, 5, 5, 3, 12, 13, 6, 11, 7, 7, 11, 6, 13, 12, 3, 5, 5, 3, 12], "limiting hop": {"r²SCAN": 13, "PBEsol": 13, "RPBE": 13}, "migration barrier, eV": {"r²SCAN": 2.25, "PBEsol": 2.3, "RPBE": 2.1, "spread": "0.21 eV, or 9% of their mean size"}, "activation energy, with its formation, eV": {"r²SCAN": 6.64, "PBEsol": 6.54, "RPBE": 6.04, "spread": "0.61 eV, or 9% of their mean size"}, "r²SCAN migration volume": 7.1, "rates": {"r²SCAN unstable mode, i THz": 4.0, "r²SCAN Vineyard prefactor from form 1, in the fixed cell, THz": 51.0, "prefactor with thermal expansion, as used, THz": 390.0, "log10 of the passages over one such saddle each way, per second, over the number of defects in the lowest form": {"100 °C": {"r²SCAN": -15.8, "PBEsol": -16.5, "RPBE": -13.7, "spread": 2.8}, "300 °C": {"r²SCAN": -5.2, "PBEsol": -5.7, "RPBE": -3.8, "spread": 1.9}, "400 °C": {"r²SCAN": -2.3, "PBEsol": -2.7, "RPBE": -1.1, "spread": 1.6}}}, "log10 of the defect's own diffusion coefficient at 300 °C, in cm²/s": {"r²SCAN": -21.4, "PBEsol": -21.9, "RPBE": -20.2}, "limiting saddle, in r²SCAN": {"moving atoms": [{"element": "Si", "off the straight line": 0.01, "neighbours": {"Zr": "2 at 2.63, 2 at 2.66", "Si": "1 at 2.67, 1 at 2.68"}, "Bader charge": -0.92, "Bader volume": 22.2}], "structure": {"elements, in order": "Si62Zr33", "positions": [[-11.064, -6.586, -0.9674], [-11.0657, -8.2575, -2.7039], [-3.6895, -11.1608, -8.2187], [-9.2452, -14.1007, -4.6026], [-9.2712, -0.7725, 0.8715], [-9.2205, -11.1622, -6.4078], [-9.2773, -3.7237, 2.7292], [-7.3215, -6.7035, -4.5933], [-7.3825, -8.2473, -6.3969], [-7.301, -3.697, -6.5003], [-7.3541, -11.1731, -4.5735], [-7.3157, -6.7073, -0.8697], [-7.3454, -8.2206, -2.7314], [-7.3149, -3.6987, -2.7309], [-7.364, -11.1404, -0.9113], [-7.4318, -6.7008, 2.7398], [-7.3685, -8.243, 0.9346], [-7.4514, -3.7127, 0.8419], [-7.3763, -11.1542, -11.9153], [-5.5326, -14.0948, -8.2221], [-5.5149, -0.7254, -2.7418], [-5.5358, -11.1551, -10.0662], [-5.5174, -3.6957, -0.8902], [-5.572, -0.5927, 1.0371], [-5.5334, -11.1839, -6.3874], [-5.8298, -3.6057, 2.6404], [-12.8993, -14.2642, -8.4121], [-5.5551, 0.0057, 3.654], [-5.5264, -11.1618, -2.7423], [-12.8558, -3.7071, -1.0537], [-3.6893, -6.6669, -4.5826], [-3.6905, -8.1748, -6.4298], [-11.0677, -3.7162, 0.8708], [-3.7029, -11.1774, -4.5754], [-3.6865, -6.6511, -0.8858], [-3.6861, -8.1858, -2.7348], [-3.6926, -3.6969, -2.7292], [-11.0638, -11.1501, -8.2499], [-11.0654, -6.6874, -4.4831], [-11.0609, -8.1702, -6.3773], [-3.6873, -3.6881, 0.9324], [-11.0654, -11.153, -4.5786], [-1.855, -14.058, -8.236], [-9.2476, -0.731, 4.595], [-9.229, -11.1464, -2.7405], [-1.8589, -3.6883, -0.8984], [-9.1825, -14.1133, -11.9183], [-1.7749, -0.7707, 0.8767], [-1.8425, -11.1679, -6.4083], [-8.9227, -3.6206, -4.6807], [-9.2034, -14.114, -8.2745], [-9.2376, -0.8469, -2.7759], [-9.2119, -11.1483, -10.0773], [-9.2756, -3.7207, -1.0236], [-7.4387, -6.7078, -8.1978], [-7.4077, -8.2191, -10.0627], [-7.4239, -3.6862, 4.5913], [-7.3841, -11.16, -8.2275], [-5.5088, -14.0904, -11.928], [-12.8865, -0.7208, 0.8659], [-12.9006, -11.1527, -6.4149], [-5.4949, -3.7131, -4.6076], [-3.6953, -13.2792, -10.0693], [-11.0648, -1.5689, -0.9603], [-9.2287, -5.8771, 0.8962], [-9.2233, -9.0106, -4.5592], [-7.4008, -13.3023, -6.4085], [-7.2915, -1.5215, -4.6141], [-7.4353, -13.2703, -2.7307], [-7.3555, -1.5473, -0.9127], [-7.34, -13.2921, -13.7746], [-7.5075, -1.5437, 2.7018], [-5.509, -5.8491, -2.7348], [-5.5435, -9.0227, -8.223], [-5.5224, -5.8448, 0.9701], [-5.5144, -9.0161, -4.5776], [-13.0833, -5.9803, -2.711], [-5.5129, -9.0057, -0.8941], [-3.6777, -13.3229, -6.3932], [-11.0767, -1.5644, 2.7343], [-11.0083, -13.2819, -10.0724], [-3.7086, -1.5425, -0.8802], [-11.0752, -13.2989, -6.4561], [-3.6255, -1.4603, 2.6354], [-1.8684, -5.8499, -2.7341], [-9.211, -9.0145, -0.8929], [-9.2284, -5.8396, -6.3627], [-1.8603, -9.0191, -4.5807], [-9.0453, -5.9595, -2.7172], [-9.2336, -9.0122, -8.2256], [-7.3537, -13.2859, -10.0786], [-7.3738, -1.5456, 6.3652], [-5.5288, -5.873, -6.4386], [-12.9051, -9.0109, -4.5582], [-11.0818, -4.0929, -3.3882]]}}}, "along b": {"the hops in one period of r²SCAN's route, each in some orientation and sense": [16, 16, 10, 14, 7, 11, 6, 13, 12, 3, 5, 5, 3, 12, 13, 6, 11, 7, 14, 10], "limiting hop": {"r²SCAN": 16, "PBEsol": 14, "RPBE": 16}, "migration barrier, eV": {"r²SCAN": 2.51, "PBEsol": 2.49, "RPBE": 2.36, "spread": "0.15 eV, or 6% of their mean size"}, "activation energy, with its formation, eV": {"r²SCAN": 6.9, "PBEsol": 6.73, "RPBE": 6.3, "spread": "0.60 eV, or 9% of their mean size"}, "r²SCAN migration volume": 1.4, "rates": {"r²SCAN unstable mode, i THz": 1.9, "r²SCAN Vineyard prefactor from form 1, in the fixed cell, THz": 9.9, "prefactor with thermal expansion, as used, THz": 15.0, "prefactor in a method with another limiting hop or lowest form, from r²SCAN's vibrations of those, with thermal expansion, as used, THz": {"PBEsol": 60.0}, "log10 of the passages over one such saddle each way, per second, over the number of defects in the lowest form": {"100 °C": {"r²SCAN": -20.7, "PBEsol": -19.9, "RPBE": -18.6, "spread": 2.1}, "300 °C": {"r²SCAN": -8.9, "PBEsol": -8.2, "RPBE": -7.5, "spread": 1.4}, "400 °C": {"r²SCAN": -5.6, "PBEsol": -4.9, "RPBE": -4.5, "spread": 1.1}}}, "log10 of the defect's own diffusion coefficient at 300 °C, in cm²/s": {"r²SCAN": -23.8, "PBEsol": -23.2, "RPBE": -22.4}, "limiting saddle, in r²SCAN": {"moving atoms": [{"element": "Zr", "off the straight line": 0.14, "neighbours": {"Zr": "2 at 2.64, 2 at 3.12, 2 at 3.17", "Si": "1 at 2.75, 1 at 2.85, 1 at 2.99"}, "Bader charge": 0.54, "Bader volume": 19.3}], "structure": {"elements, in order": "Si62Zr33", "positions": [[-11.0634, -3.8247, -2.7522], [-3.6878, -11.1199, -8.2524], [-9.2238, -14.0924, -4.5847], [-9.228, -0.7633, 0.907], [-9.2236, -11.1401, -6.3849], [-9.2387, -3.7211, 2.725], [-7.2774, -6.721, -4.6334], [-7.3815, -8.2935, -6.4052], [-7.3719, -3.7292, -6.4276], [-7.3777, -11.1345, -4.5795], [-7.3241, -6.7256, -0.8821], [-7.342, -8.2111, -2.7502], [-7.2982, -3.6651, -2.7615], [-7.3765, -11.1373, -0.9069], [-7.4739, -6.721, 2.6994], [-7.3697, -8.2935, 0.9276], [-7.3793, -3.7292, 0.9052], [-7.3735, -11.1345, -11.9123], [-5.532, -14.0895, -8.2473], [-5.5239, -0.76, -2.7517], [-5.5173, -11.1267, -10.0699], [-5.5197, -3.7123, -0.9014], [-5.5323, -14.0984, -4.58], [-5.5282, -0.7629, 0.9183], [-5.5207, -11.1548, -6.4212], [-5.5516, -3.6999, 2.7348], [-12.9071, -14.0948, -8.2505], [-5.5372, -0.7733, 4.5809], [-5.5213, -11.153, -2.7428], [-12.9129, -3.7455, -0.9382], [-3.6878, -6.7025, -4.5942], [-3.6877, -8.0418, -6.5484], [-11.0635, -3.755, 0.8686], [-3.6878, -11.1612, -4.5829], [-3.6878, -6.6713, -0.8837], [-3.6878, -8.1741, -2.7354], [-3.6879, -3.7063, -2.7554], [-11.0635, -11.1535, -8.2398], [-11.0634, -6.7762, -4.362], [-11.0635, -8.1434, -6.3379], [-3.6878, -3.7219, 0.9328], [-11.0634, -11.1101, -4.5582], [-1.8437, -14.0894, -8.2473], [-9.2274, -0.76, 4.5811], [-9.234, -11.1266, -2.7371], [-1.856, -3.7123, -0.9014], [-9.2189, -14.0984, -11.9127], [-1.8474, -0.7629, 0.9183], [-1.8549, -11.1548, -6.4212], [-9.1996, -3.6999, -4.598], [-9.2198, -14.0947, -8.2505], [-9.2141, -0.7733, -2.7518], [-9.23, -11.153, -10.0755], [-9.214, -3.7454, -0.9381], [-7.4271, -6.7254, -8.215], [-7.4093, -8.2111, -10.0829], [-7.4531, -3.6651, 4.5714], [-7.3746, -11.1373, -8.2397], [-5.5274, -14.0924, -11.9175], [-12.8989, -0.7634, 0.907], [-12.9033, -11.1401, -6.3849], [-5.5127, -3.7212, -4.6077], [-3.6878, -13.2909, -10.079], [-11.0634, -1.6052, -0.9353], [-9.2064, -5.8983, 0.9014], [-9.2071, -8.9801, -4.5467], [-7.3792, -13.2874, -6.4105], [-7.3615, -1.559, -4.5961], [-7.3755, -13.2876, -2.7484], [-7.3645, -1.5587, -0.917], [-7.3721, -13.2874, -13.7433], [-7.3898, -1.559, 2.7367], [-5.5006, -5.8551, -2.7401], [-5.5733, -9.0161, -8.2336], [-5.5134, -5.8722, 0.9753], [-5.4936, -9.0175, -4.6051], [-13.2206, -5.805, -2.8424], [-5.5029, -9.0144, -0.8901], [-3.6878, -13.301, -6.4144], [-11.0635, -1.573, 2.7362], [-11.0635, -13.3001, -10.0787], [-3.6878, -1.5683, -0.9131], [-11.0634, -13.2868, -6.4111], [-3.6878, -1.5829, 2.7557], [-1.8752, -5.8551, -2.7401], [-9.1779, -9.0161, -0.9008], [-9.2379, -5.8722, -6.3575], [-1.882, -9.0175, -4.605], [-8.9062, -5.8049, -2.8423], [-9.2484, -9.0144, -8.2229], [-7.3758, -13.2876, -10.0812], [-7.3868, -1.5587, 6.4158], [-5.5449, -5.8984, -6.4314], [-12.9197, -8.9801, -4.5467], [-11.0633, -6.549, -1.5204]]}}}, "along c": {"the hops in one period of r²SCAN's route, each in some orientation and sense": [8, 8, 4, 2, 2, 4, 8, 8, 4, 2, 2, 4], "limiting hop": {"r²SCAN": 8, "PBEsol": 8, "RPBE": 8}, "migration barrier, eV": {"r²SCAN": 2.04, "PBEsol": 2.08, "RPBE": 1.9, "spread": "0.18 eV, or 9% of their mean size"}, "activation energy, with its formation, eV": {"r²SCAN": 6.43, "PBEsol": 6.31, "RPBE": 5.84, "spread": "0.58 eV, or 9% of their mean size"}, "r²SCAN migration volume": 5.8, "rates": {"r²SCAN unstable mode, i THz": 3.7, "r²SCAN Vineyard prefactor from form 1, in the fixed cell, THz": 35.0, "prefactor with thermal expansion, as used, THz": 180.0, "log10 of the passages over one such saddle each way, per second, over the number of defects in the lowest form": {"100 °C": {"r²SCAN": -13.2, "PBEsol": -13.9, "RPBE": -11.4, "spread": 2.5}, "300 °C": {"r²SCAN": -3.6, "PBEsol": -4.1, "RPBE": -2.5, "spread": 1.6}, "400 °C": {"r²SCAN": -1.0, "PBEsol": -1.3, "RPBE": 0.0, "spread": 1.3}}}, "log10 of the defect's own diffusion coefficient at 300 °C, in cm²/s": {"r²SCAN": -19.4, "PBEsol": -19.8, "RPBE": -18.2}, "limiting saddle, in r²SCAN": {"moving atoms": [{"element": "Si", "off the straight line": 0.05, "neighbours": {"Si": "1 at 2.64, 1 at 2.68", "Zr": "3 at 2.65, 1 at 2.67"}, "Bader charge": -0.92, "Bader volume": 22.2}, {"element": "Zr", "off the straight line": 0.0, "neighbours": {"Si": "2 at 2.56, 1 at 2.81, 1 at 2.96, 1 at 2.98, 1 at 3.10", "Zr": "2 at 2.82, 1 at 2.99"}, "Bader charge": 1.06, "Bader volume": 15.4}], "structure": {"elements, in order": "Si62Zr33", "positions": [[-11.1272, -6.5753, -0.9029], [-11.0872, -8.1627, -2.7412], [-3.6787, -11.1365, -8.2588], [-9.1847, -14.0784, -4.567], [-9.1519, -0.7326, 0.9659], [-9.208, -11.1549, -6.4192], [-9.1992, -3.7323, 2.7569], [-7.3969, -8.0662, -6.2695], [-7.4354, -3.7583, -6.3208], [-7.3686, -11.1309, -4.589], [-7.4046, -6.8557, -1.0907], [-7.3986, -7.4183, -3.6708], [-7.3925, -3.7274, -2.7465], [-7.3702, -11.1174, -0.9442], [-7.3982, -6.6915, 2.7094], [-7.3904, -8.1945, 0.8646], [-7.4323, -3.7308, 0.8377], [-7.3714, -11.1428, -11.9264], [-5.5203, -14.0694, -8.268], [-5.5243, -0.7614, -2.7512], [-5.5314, -11.1456, -10.0837], [-5.5506, -3.7018, -0.9504], [-5.4989, -14.0912, -4.594], [-5.5512, -0.7367, 0.8702], [-5.5224, -11.1555, -6.418], [-5.642, -3.8509, 2.4907], [-12.88, -14.0916, -8.2447], [-5.4149, -0.7505, 4.5821], [-5.5379, -11.1262, -2.7624], [-13.0199, -3.8583, -0.6447], [-3.6634, -6.6986, -4.5794], [-3.671, -8.2031, -6.444], [-11.0543, -3.7535, 0.9694], [-3.6693, -11.1523, -4.5927], [-3.6546, -6.6683, -0.9166], [-3.6781, -8.2102, -2.7437], [-3.6589, -3.729, -2.7496], [-11.0593, -11.1371, -8.2491], [-11.1077, -6.6147, -4.5884], [-11.0891, -8.2068, -6.4288], [-3.6711, -3.7498, 0.862], [-11.0711, -11.1531, -4.582], [-1.8047, -14.0824, -8.271], [-9.1748, -0.7757, 4.5804], [-9.1962, -11.131, -2.7633], [-1.8232, -3.7355, -0.913], [-9.1971, -14.1169, -11.9023], [-1.7722, -0.7347, 0.8678], [-1.8317, -11.1416, -6.4419], [-9.2962, -3.712, -4.5241], [-9.1993, -14.1149, -8.2675], [-9.2954, -0.8625, -2.7495], [-9.2023, -11.1397, -10.0831], [-9.3047, -3.6835, -0.9711], [-7.3972, -6.7163, -8.19], [-7.373, -8.1873, -10.086], [-7.3427, -3.7607, 4.5872], [-7.3712, -11.1425, -8.2453], [-5.524, -14.0701, -11.9019], [-12.9326, -0.7369, 0.962], [-12.8989, -11.143, -6.4418], [-5.5627, -3.7311, -4.5387], [-3.6696, -13.2891, -10.085], [-11.0266, -1.4579, -0.7259], [-9.2153, -5.8795, 0.8865], [-9.2869, -9.0204, -4.6042], [-7.3624, -13.2915, -6.4211], [-7.3788, -1.5569, -4.5639], [-7.3417, -13.2879, -2.7559], [-7.3777, -1.5495, -0.9312], [-7.3625, -13.2827, -13.7548], [-7.3179, -1.6028, 2.7667], [-5.475, -5.8552, -2.7268], [-5.555, -9.009, -8.2187], [-5.5823, -5.9192, 0.8051], [-5.4813, -9.021, -4.6067], [-13.0079, -5.9883, -2.7442], [-5.5221, -8.9955, -0.9411], [-3.6573, -13.2945, -6.4383], [-11.0441, -1.5768, 2.7645], [-11.0458, -13.2738, -10.0856], [-3.6658, -1.572, -0.9313], [-11.0419, -13.2947, -6.4063], [-3.649, -1.4654, 2.5614], [-1.8224, -5.8793, -2.742], [-9.2419, -8.991, -0.9477], [-9.2445, -5.8865, -6.3984], [-1.8401, -9.013, -4.6015], [-9.2986, -5.8259, -2.7327], [-9.2048, -9.0087, -8.2232], [-7.3652, -13.2797, -10.0864], [-7.3184, -1.6022, 6.3999], [-5.5603, -5.9338, -6.3037], [-12.9206, -9.0133, -4.6065], [-11.6524, -3.3233, -2.7437]]}}}}, "for reference, copper's vacancy, calculated alike": {"migration barrier, eV": {"r²SCAN": 0.81, "PBEsol": 0.82, "RPBE": 0.69}, "activation energy, with its formation, eV": {"r²SCAN": 1.96, "PBEsol": 2.07, "RPBE": 1.68}}, "doubts": ["Some of these results are doubtful; see the notes after them."], "notes_on_the_results": {"doubts": ["The potential's search left paths untried or unsettled that might be lower."]}, "run_times": ["r²SCAN relaxation of the crystal, and its stresses in each functional, in our DFT code (6 atoms): 92 s on 16 vCPUs (AMD EPYC).", "r²SCAN relaxation in our DFT code, 15 runs (95 to 96 atoms): 10 to 106 s each on 16 vCPUs (AMD EPYC).", "r²SCAN single point, with a search for lower electronic states, in our DFT code, 33 runs (95 to 96 atoms): 16 to 30 s each on one H200.", "PBEsol single point, with a search for lower electronic states, in our DFT code, 33 runs (95 to 96 atoms): 12 to 23 s each on one H200.", "RPBE single point, with a search for lower electronic states, in our DFT code, 33 runs (95 to 96 atoms): 12 to 26 s each on one H200.", "r²SCAN vibrations in our DFT code, 7 runs (95 to 96 atoms): 11 to 355 s each on one H200.", "search for forms and paths on a learned potential (95 atoms): 4,308 s on 16 vCPUs (Intel Xeon).", "r²SCAN single points on proposed structures in our DFT code, 10 runs (95 atoms): 49 to 183 s each on 16 vCPUs (AMD EPYC).", "r²SCAN climbing-image elastic band in our DFT code, 19 runs (95 atoms): 15 to 35 s each on one H200.", "r²SCAN relaxation in our DFT code, 7 runs (95 atoms): 10 to 16 s each on one H200."]}